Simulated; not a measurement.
{"series": "Ordered monolayers: R = octyl; bare α-Al₂O₃(1-102); 2.74 molecules per nm²", "what_changes": "the head", "about": "These values are gathered from the members' own records, and the series may have further members that aren't given here. A pair of members is compared in the methods that have both. The methods disagree on it if two put it in opposite orders, each by more than any stated margin, and it's otherwise too close to tell if one is within that margin. Signs are counted likewise. A percentage is null where the mean size is within the margin. Agreement between methods doesn't show that they're right.", "quantities": [{"quantity": "the energy of the equation, per molecule, in eV", "methods_and_checks": ["Plane-wave PAW DFT in VASP 6.6.1, at 0 K with no vibrations. rev-vdW-DF2 relaxed the structures, and r²SCAN+rVV10, optB88-vdW and BEEF-vdW are single points on those. These calculations missed our marks against measured monolayers, as their changes of work function are off by 69 to 87%, mostly too negative, and their energies are unchecked. A second, harder search of 55 random layers found a packing over 0.1 eV lower for 3 of them, by up to 0.3 eV (16%). It moved their changes of work function, which depend strongly on the packing, by about 0.14 eV (12%) on average, and by up to 1.6 eV."], "members": [{"member": "R–COOH → RCOO* + H*", "rev-vdW-DF2": -3.49, "r²SCAN+rVV10": -3.75, "optB88-vdW": -3.89, "BEEF-vdW": -3.01}, {"member": "R–NH₂ → RNH₂*", "rev-vdW-DF2": -2.28, "r²SCAN+rVV10": -2.4, "optB88-vdW": -2.59, "BEEF-vdW": -1.87}, {"member": "R–OH → RO* + H*", "rev-vdW-DF2": -2.34, "r²SCAN+rVV10": -2.45, "optB88-vdW": -2.67, "BEEF-vdW": -1.92}, {"member": "R–PO(OH)₂ → RPO₃H* + H*", "note": "Protons moved as it relaxed. In each cell the molecules have given 3 to the face, where by the equation they give 2. The values are of the relaxed structure.", "rev-vdW-DF2": -4.52, "r²SCAN+rVV10": -4.84, "optB88-vdW": -4.92, "BEEF-vdW": -4.01}, {"member": "R–SH → RS* + H*", "rev-vdW-DF2": -1.93, "r²SCAN+rVV10": -2.04, "optB88-vdW": -2.23, "BEEF-vdW": -1.52}, {"member": "R–SO₃H → RSO₃* + H*", "rev-vdW-DF2": -3.89, "r²SCAN+rVV10": -4.19, "optB88-vdW": -4.31, "BEEF-vdW": -3.49}], "agreement": {"margin": 0.1, "all methods": {"on_each_member's_sign": {"agree": 6, "disagree": 0}, "on_each_pair's_order": {"agree": 14, "disagree": 0, "too_close_to_tell": 1}}, "r²SCAN+rVV10 against rev-vdW-DF2": {"on_each_member's_sign": {"agree": 6, "disagree": 0}, "on_each_pair's_order": {"agree": 14, "disagree": 0, "too_close_to_tell": 1}, "mean_difference": -0.203, "mean_absolute_difference_as_percent_of_the_mean_size": 6.6, "mean_absolute_difference_in_changes_between_members_as_percent_of_their_mean_size": 9.3}, "optB88-vdW against rev-vdW-DF2": {"on_each_member's_sign": {"agree": 6, "disagree": 0}, "on_each_pair's_order": {"agree": 14, "disagree": 0, "too_close_to_tell": 1}, "mean_difference": -0.36, "mean_absolute_difference_as_percent_of_the_mean_size": 11.7, "mean_absolute_difference_in_changes_between_members_as_percent_of_their_mean_size": 5.0}, "BEEF-vdW against rev-vdW-DF2": {"on_each_member's_sign": {"agree": 6, "disagree": 0}, "on_each_pair's_order": {"agree": 14, "disagree": 0, "too_close_to_tell": 1}, "mean_difference": 0.438, "mean_absolute_difference_as_percent_of_the_mean_size": 14.3, "mean_absolute_difference_in_changes_between_members_as_percent_of_their_mean_size": 4.1}}}, {"quantity": "the change of work function, in eV", "methods_and_checks": ["Plane-wave PAW DFT in VASP 6.6.1, at 0 K with no vibrations. rev-vdW-DF2 relaxed the structures, and r²SCAN+rVV10, optB88-vdW and BEEF-vdW are single points on those. These calculations missed our marks against measured monolayers, as their changes of work function are off by 69 to 87%, mostly too negative, and their energies are unchecked. A second, harder search of 55 random layers found a packing over 0.1 eV lower for 3 of them, by up to 0.3 eV (16%). It moved their changes of work function, which depend strongly on the packing, by about 0.14 eV (12%) on average, and by up to 1.6 eV."], "members": [{"member": "R–COOH → RCOO* + H*", "rev-vdW-DF2": -1.03, "r²SCAN+rVV10": -1.02, "optB88-vdW": -1.03, "BEEF-vdW": -0.96}, {"member": "R–NH₂ → RNH₂*", "rev-vdW-DF2": -1.7, "r²SCAN+rVV10": -1.71, "optB88-vdW": -1.71, "BEEF-vdW": -1.69}, {"member": "R–OH → RO* + H*", "rev-vdW-DF2": -0.54, "r²SCAN+rVV10": -0.49, "optB88-vdW": -0.53, "BEEF-vdW": -0.46}, {"member": "R–PO(OH)₂ → RPO₃H* + H*", "note": "Protons moved as it relaxed. In each cell the molecules have given 3 to the face, where by the equation they give 2. The values are of the relaxed structure.", "rev-vdW-DF2": -0.27, "r²SCAN+rVV10": -0.2, "optB88-vdW": -0.26, "BEEF-vdW": -0.17}, {"member": "R–SH → RS* + H*", "rev-vdW-DF2": 0.01, "r²SCAN+rVV10": 0.07, "optB88-vdW": 0.02, "BEEF-vdW": 0.08}, {"member": "R–SO₃H → RSO₃* + H*", "rev-vdW-DF2": -0.26, "r²SCAN+rVV10": -0.2, "optB88-vdW": -0.25, "BEEF-vdW": -0.19}], "agreement": {"margin": 0.3, "all methods": {"on_each_member's_sign": {"agree": 3, "disagree": 0, "too_close_to_tell": 3}, "on_each_pair's_order": {"agree": 10, "disagree": 0, "too_close_to_tell": 5}}, "r²SCAN+rVV10 against rev-vdW-DF2": {"on_each_member's_sign": {"agree": 3, "disagree": 0, "too_close_to_tell": 3}, "on_each_pair's_order": {"agree": 10, "disagree": 0, "too_close_to_tell": 5}, "mean_difference": 0.04, "mean_absolute_difference_as_percent_of_the_mean_size": 6.8, "mean_absolute_difference_in_changes_between_members_as_percent_of_their_mean_size": 5.0}, "optB88-vdW against rev-vdW-DF2": {"on_each_member's_sign": {"agree": 3, "disagree": 0, "too_close_to_tell": 3}, "on_each_pair's_order": {"agree": 10, "disagree": 0, "too_close_to_tell": 5}, "mean_difference": 0.005, "mean_absolute_difference_as_percent_of_the_mean_size": 1.3, "mean_absolute_difference_in_changes_between_members_as_percent_of_their_mean_size": 1.2}, "BEEF-vdW against rev-vdW-DF2": {"on_each_member's_sign": {"agree": 3, "disagree": 0, "too_close_to_tell": 3}, "on_each_pair's_order": {"agree": 10, "disagree": 0, "too_close_to_tell": 5}, "mean_difference": 0.0667, "mean_absolute_difference_as_percent_of_the_mean_size": 10.5, "mean_absolute_difference_in_changes_between_members_as_percent_of_their_mean_size": 4.3}}}]}